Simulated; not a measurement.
{"series": "Adsorption of oxidants on Ge(100)-(2×1), with one OH and one H on each dimer, and every OH on the same side of the row", "what_changes": "the oxidant", "about": "These values are gathered from the members' own records, and the series may have further members that aren't given here. A pair of members is compared in the methods that have both. The methods disagree on it if two put it in opposite orders, each by more than any stated margin, and it's otherwise too close to tell if one is within that margin. Signs are counted likewise. A percentage is null where the mean size is within the margin. Agreement between methods doesn't show that they're right.", "quantities": [{"quantity": "adsorption energy, in eV", "methods_and_checks": ["Plane-wave PAW DFT, with one adsorbate in a periodic slab's cell. A learned potential proposed the poses, r²SCAN+rVV10 relaxed the best, and the other functionals took its lowest structure, which they relaxed again on metals and left as it was elsewhere, so another form may be lower in them. Each value is for the lowest structure found in which the adsorbate stays whole, counted from the clean slab and the free adsorbate, and is negative for binding. A member that reacted in every start, or in effect in its lowest structure, is missing. Reactions weren't searched for and no barrier was calculated, so a member with no remark on a lower product may be only metastable too. Members can also differ in their cell, as each one's coverage shows, and unlike surfaces in their slab's thickness and in how fully they're ended."], "members": [{"member": "H2O", "note": "0.8 per nm²; hydrogen-bonded; its class is unchecked against measurements", "r²SCAN+rVV10": -0.71, "rev-vdW-DF2": -0.66, "RPBE-D3": -0.58, "HSE06-D3": -0.66, "ωB97M-V": -0.67}, {"member": "O3", "note": "0.8 per nm²; O bonded to the surface's Ge at 1.84 Å, hydrogen-bonded, with 1 Ge–Ge bond of the slab opened, reaching below the outermost atoms; the search also met a lower product of a reaction, at -5.87 eV in r²SCAN+rVV10; its class is unchecked against measurements", "r²SCAN+rVV10": -1.34, "rev-vdW-DF2": -1.3, "RPBE-D3": -0.94, "HSE06-D3": -1.12, "ωB97M-V": -1.39}, {"member": "N2O", "note": "0.8 per nm²; hydrogen-bonded; the search also met a lower product of a reaction, at -3.29 eV in r²SCAN+rVV10; its class is unchecked against measurements", "r²SCAN+rVV10": -0.3, "rev-vdW-DF2": -0.25, "RPBE-D3": -0.22, "HSE06-D3": -0.28, "ωB97M-V": -0.28}, {"member": "CO2", "note": "0.8 per nm²; hydrogen-bonded; its class is unchecked against measurements", "r²SCAN+rVV10": -0.33, "rev-vdW-DF2": -0.27, "RPBE-D3": -0.25, "HSE06-D3": -0.31, "ωB97M-V": -0.33}], "agreement": {"margin": 0.05, "all methods": {"on_each_member's_sign": {"agree": 4, "disagree": 0}, "on_each_pair's_order": {"agree": 5, "disagree": 0, "too_close_to_tell": 1}}, "rev-vdW-DF2 against r²SCAN+rVV10": {"on_each_member's_sign": {"agree": 4, "disagree": 0}, "on_each_pair's_order": {"agree": 5, "disagree": 0, "too_close_to_tell": 1}, "mean_difference": 0.05, "mean_absolute_difference_as_percent_of_the_mean_size": 7.5, "mean_absolute_difference_in_changes_between_members_as_percent_of_their_mean_size": 1.7}, "RPBE-D3 against r²SCAN+rVV10": {"on_each_member's_sign": {"agree": 4, "disagree": 0}, "on_each_pair's_order": {"agree": 5, "disagree": 0, "too_close_to_tell": 1}, "mean_difference": 0.173, "mean_absolute_difference_as_percent_of_the_mean_size": 25.7, "mean_absolute_difference_in_changes_between_members_as_percent_of_their_mean_size": 28.9}, "HSE06-D3 against r²SCAN+rVV10": {"on_each_member's_sign": {"agree": 4, "disagree": 0}, "on_each_pair's_order": {"agree": 5, "disagree": 0, "too_close_to_tell": 1}, "mean_difference": 0.0775, "mean_absolute_difference_as_percent_of_the_mean_size": 11.6, "mean_absolute_difference_in_changes_between_members_as_percent_of_their_mean_size": 18.0}, "ωB97M-V against r²SCAN+rVV10": {"on_each_member's_sign": {"agree": 4, "disagree": 0}, "on_each_pair's_order": {"agree": 5, "disagree": 0, "too_close_to_tell": 1}, "mean_difference": 0.0025, "mean_absolute_difference_as_percent_of_the_mean_size": 4.1, "mean_absolute_difference_in_changes_between_members_as_percent_of_their_mean_size": 8.3}}}]}